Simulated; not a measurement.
{"material": "I4/mmm Ba₂SnO₄(001) on Pm-3m KMgF₃(100)", "family": "junctions of semiconductors and insulators", "design": {"substrate": "KMgF3", "film": "Ba2SnO4", "fit": 1}, "method": "One abrupt interface between two stoichiometric slabs in vacuum, at 0 K, with the film strained to the substrate. Indices are on the axes of each space group's standard setting. Each crystal was relaxed beforehand in r²SCAN+rVV10 in VASP. The learned potential PET-MAD ranked its faces and endings, and with D3 chose the arrangement, and but for magnetic metals and some other magnets set the film's thinning and inner displacements and each slab's far face, which DFT holds as they are. r²SCAN+rVV10 in our DFT code (PAW, 480 eV, dipole correction) relaxed up to 6 Å on each side of the interface, and the same atoms of each slab alone, for up to three pairs of endings. The values are those of the pair with the highest work of separation less the cost of its two cuts, which is the potential's less what the bare slabs gain in DFT. Band edges are those of the unstrained bulk crystals in HSE06, plus any spin–orbit shift from r²SCAN in VASP, lined up by the atoms' potentials in each slab's middle, and followed to the interface along any field there.", "check_against_measurements": {"summary": "The valence offsets were compared with published measurements on 103 pairs, whatever face was measured, and the conduction offsets on 40, many of them derived from measured gaps. They were 0.91 and 0.93 eV off (root mean square). Half of the valence offsets were within 0.38 eV, but 19 missed by over 1 eV, and the worst by 3.9 eV. Sorted afterwards, those with a face that is said to be made neutral by a partly filled plane, or with a warning of a field, did no better than predicting no change, and those with a gap of over 6 eV were about 1.2 eV off. The work and the dipole are unchecked. About a fifth of the library was added after this comparison: most of its magnets, ordered alloys and semimetals, every crystal of over 24 atoms, and those with Pr, Nd or a noble gas.", "properties": {"valence offset": {"bar": "missed, with a mean error in a change of 0.92 eV, against a bar of 0.35 and 1.76 for predicting no change", "least_change_taken_as_resolved": "0.95 eV"}, "conduction offset": {"bar": "missed, with a mean error in a change of 0.70 eV, against a bar of 0.35 and 1.42 for predicting no change", "least_change_taken_as_resolved": "0.95 eV"}}}, "known_limit": "Our DFT code often warns that a k-mesh, which is shifted off Γ, lacks the crystal's symmetry. For 107 bulk crystals with that warning, the HSE06 gaps were within 0.1 eV of VASP's. Its effect on the slabs is untested.", "warnings": ["Nothing tests how far the two crystals would react in time, or whether this interface could be grown. Other faces, endings or oxygen contents can give very different values."], "substrate": {"formula": "KMgF3", "space_group": "Pm-3m", "lattice_lengths_A": [3.95, 3.95, 3.95], "face": "(100)", "cells_in_the_ending": 1, "outer_planes_before_relaxing": "MgF₂, KF at 2.0 Å", "on_the_relaxed_bare_face": "each element's outermost atom lies at a depth of 0.0 Å for F, 0.1 Å for Mg and 2.0 Å for K", "hse06_gap_eV": 9.8, "r2scan_rvv10_gap_without_spin_orbit_coupling_eV": 8.41, "spin_orbit_coupling_included": false, "bare_ionisation_energy_eV": 9.4, "bare_electron_affinity_eV": -0.4}, "film": {"formula": "Ba2SnO4", "space_group": "I4/mmm", "lattice_lengths_A": [4.144, 4.144, 13.277], "face": "(001)", "cells_in_the_ending": 1, "outer_planes_before_relaxing": "BaO, SnO₂ at 2.1 Å", "on_the_relaxed_bare_face": "each element's outermost atom lies at a depth of 0.0 Å for O, 0.1 Å for Ba and 2.1 Å for Sn", "note": "The lattice lengths are the unstrained crystal's, and the bare levels the strained film's.", "hse06_gap_eV": 4.42, "r2scan_rvv10_gap_without_spin_orbit_coupling_eV": 3.47, "spin_orbit_coupling_included": true, "bare_ionisation_energy_eV": 4.58, "bare_electron_affinity_eV": 0.16}, "fit": "1 cell of Ba₂SnO₄(001) on 1 of KMgF₃(100), with [100] along [010], in 15.6 Å² and 46 atoms; the film is strained by −4.7% and −4.7% in the plane and +3.9% along its normal", "values": {"valence_offset_eV": 3.57, "conduction_offset_eV": -1.8, "work_of_separation_J_per_m2": 1.9, "shortest_distance_across_A": 2.02, "interface_dipole_eV": -1.25, "alignment": "straddling (type I), with the lower conduction edge in Ba₂SnO₄ and the higher valence edge in Ba₂SnO₄"}, "standard_errors": {}, "definitions": {"valence_offset_eV": "The film's valence edge less the substrate's.", "conduction_offset_eV": "The film's conduction edge less the substrate's.", "work_of_separation_J_per_m2": "The energy to part the interface into two relaxed slabs, with the film still strained.", "shortest_distance_across_A": "The shortest distance between an atom of the substrate and one of the film.", "interface_dipole_eV": "How far joining raises the film's levels against the substrate's, from where a common vacuum level puts them."}, "search": ["the learned potential PET-MAD, with D3's dispersion, relaxed 32 placings of 2 pairs of endings, and has a work of separation of 1.97 J/m² for this one", "KMgF₃ ends, before relaxing and in one cell of its face, in MgF₂, KF at 2.0 Å", "Ba₂SnO₄ ends, before relaxing and in one cell of its face, in BaO, SnO₂ at 2.1 Å"], "other_endings": ["in the same DFT with KMgF₃ ending in KF, MgF₂ at 2.0 Å, which ranks 1.07 J/m² behind: valence offset +3.76 eV, conduction offset −1.61 eV, dipole +0.15 eV and work of separation 0.84 J/m², with a bare ionisation energy of 8.19 eV for KMgF₃ and O–K nearest across (its joined cell's furthest atom, of F, moved 0.04 Å)"], "bonding": "shortest distance across 2.02 Å (O–Mg, the film's atom first); contacts within 1.17 times their covalent radii and 0.7 Å of both atoms' shortest: O–Mg 6.4 per nm² at 2.02 Å, Ba–F 25.6 per nm² at 2.90 Å", "structure": {"cell_A": [[3.95, 0.0, 0.0], [0.0, 3.95, 0.0], [0.0, 0.0, 51.2]], "symbols": "K F Mg F F K F Mg F F K F Mg F F K F Mg F F K F Mg F F O Ba Sn O O Ba O O Ba Sn O O Ba O O Ba Sn O O Ba O", "substrate_atoms": 25, "positions_from_the_learned_potential_A": [[3.95, 3.95, 6.76], [1.97, 1.98, 6.69], [1.97, 1.97, 8.67], [3.95, 1.97, 8.68], [1.97, 3.95, 8.68], [3.95, 3.95, 10.67], [1.97, 1.97, 10.66], [1.98, 1.98, 12.65], [0.0, 1.98, 12.65], [1.98, 0.0, 12.65], [0.0, 0.0, 14.62], [1.98, 1.98, 14.62], [1.98, 1.98, 16.6], [0.0, 1.98, 16.6], [1.98, 0.0, 16.6], [0.0, 0.0, 18.57], [1.98, 1.98, 18.57], [1.98, 1.98, 20.55], [0.0, 1.97, 20.56], [1.98, 0.0, 20.56], [0.01, 0.0, 22.49], [1.97, 1.97, 22.54], [1.98, 1.97, 24.56], [0.0, 1.97, 24.48], [1.97, 3.95, 24.48], [1.97, 1.97, 44.51], [3.95, 3.95, 44.47], [1.97, 1.97, 42.42], [1.97, 3.95, 42.42], [3.95, 1.97, 42.42], [3.95, 3.95, 40.37], [1.97, 1.98, 40.29], [3.95, 3.95, 37.67], [1.97, 1.97, 37.59], [3.95, 3.95, 35.54], [0.0, 1.97, 35.54], [1.97, 3.95, 35.54], [1.97, 1.97, 33.48], [3.95, 3.95, 33.4], [1.98, 1.97, 30.8], [3.95, 0.0, 30.7], [1.98, 1.97, 28.67], [1.98, 3.95, 28.66], [3.95, 1.97, 28.66], [3.95, 3.95, 26.59], [1.97, 1.97, 26.57]], "relaxed_positions_A": [[3.95, 3.95, 6.76], [1.97, 1.98, 6.69], [1.97, 1.97, 8.67], [3.95, 1.97, 8.68], [1.97, 3.95, 8.68], [3.95, 3.95, 10.67], [1.97, 1.97, 10.66], [1.98, 1.98, 12.65], [0.0, 1.98, 12.65], [1.98, 0.0, 12.65], [0.0, 0.0, 14.62], [1.98, 1.98, 14.62], [1.98, 1.98, 16.6], [0.0, 1.98, 16.6], [1.98, 0.0, 16.6], [0.0, 0.0, 18.57], [1.98, 1.98, 18.57], [1.98, 1.97, 20.55], [0.0, 1.97, 20.55], [1.98, -0.0, 20.55], [0.0, -0.0, 22.5], [1.98, 1.97, 22.54], [1.98, 1.97, 24.56], [0.0, 1.97, 24.48], [1.98, 3.95, 24.48], [1.97, 1.98, 44.53], [3.95, 3.95, 44.5], [1.97, 1.98, 42.44], [1.97, 3.95, 42.44], [3.95, 1.97, 42.44], [3.95, 3.95, 40.39], [1.97, 1.98, 40.31], [3.95, 3.95, 37.69], [1.97, 1.97, 37.61], [3.95, 3.95, 35.56], [0.0, 1.97, 35.56], [1.97, 3.95, 35.56], [1.98, 1.97, 33.51], [3.95, 3.95, 33.42], [1.98, 1.97, 30.81], [3.95, -0.0, 30.72], [1.98, 1.97, 28.68], [1.98, 3.95, 28.68], [3.95, 1.97, 28.68], [3.95, 3.95, 26.6], [1.98, 1.97, 26.58]], "largest_force_eV_per_A": 0.063}, "notes_on_the_results": {"warnings": ["In the slab of Ba₂SnO₄, the elements' potentials have shifted from the bulk's by amounts that differ by 0.30 eV, and their mean places its edges."]}, "run_times": ["structure search with the learned potential PET-MAD and D3 (46 atoms): 97 s on 16 vCPUs (Intel Xeon).", "r²SCAN+rVV10 potentials and edges of a bulk crystal in our DFT code, 2 runs (5 to 7 atoms): 4 to 5 s each on 16 vCPUs (AMD EPYC).", "HSE06 band edges of a bulk crystal in our DFT code, 2 runs (5 to 7 atoms): 8 s each on 16 vCPUs (Intel Xeon).", "r²SCAN+rVV10 relaxation of a slab in our DFT code, 5 runs (21 to 46 atoms): 15 to 91 s each on 16 vCPUs (AMD EPYC, Intel Xeon).", "r²SCAN+rVV10 single point of a slab in our DFT code, 5 runs (21 to 46 atoms): 11 to 36 s each on 16 vCPUs (AMD EPYC, Intel Xeon)."]}